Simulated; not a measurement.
{"series": "Adsorption of the monoaminosilanes on hydroxylated anatase TiO₂(001), with 4.7 terminal OH per nm²", "what_changes": "the amino group", "about": "These values are gathered from the members' own records, and the series may have further members that aren't given here. A pair of members is compared in the methods that have both. The methods disagree on it if two put it in opposite orders, each by more than any stated margin, and it's otherwise too close to tell if one is within that margin. Signs are counted likewise. A percentage is null where the mean size is within the margin. Agreement between methods doesn't show that they're right.", "quantities": [{"quantity": "adsorption energy, in eV", "methods_and_checks": ["Plane-wave PAW DFT, with one adsorbate in a periodic slab's cell. A learned potential proposed the poses, r²SCAN+rVV10 relaxed the best, and the other functionals took its lowest structure, which they relaxed again on metals and left as it was elsewhere, so another form may be lower in them. Each value is for the lowest structure found in which the adsorbate stays whole, counted from the clean slab and the free adsorbate, and is negative for binding. A member that reacted in every start, or in effect in its lowest structure, is missing. Reactions weren't searched for and no barrier was calculated, so a member with no remark on a lower product may be only metastable too. Members can also differ in their cell, as each one's coverage shows, and unlike surfaces in their slab's thickness and in how fully they're ended."], "members": [{"member": "SiH3(NMe2)", "note": "0.8 per nm²; N bonded to the surface's Ti at 2.19 Å; its class is unchecked against measurements", "r²SCAN+rVV10": -1.05, "rev-vdW-DF2": -0.67, "RPBE-D3": -0.59, "HSE06-D3": -1.09, "ωB97M-V": -1.05}, {"member": "SiH3(NEt2)", "note": "0.8 per nm²; Si bonded to the surface's O at 1.69 Å; the search also met a lower product of a reaction, at -1.04 eV in r²SCAN+rVV10; its class is unchecked against measurements", "r²SCAN+rVV10": -0.94, "rev-vdW-DF2": -0.51, "RPBE-D3": -0.45, "HSE06-D3": -0.95, "ωB97M-V": -0.93}, {"member": "SiH3(NiPr2)", "note": "0.8 per nm²; hydrogen-bonded; its class is unchecked against measurements", "r²SCAN+rVV10": -0.9, "rev-vdW-DF2": -0.81, "RPBE-D3": -0.92, "HSE06-D3": -0.94, "ωB97M-V": -0.82}, {"member": "SiH3(NSi2H6)", "note": "0.8 per nm²; Si bonded to the surface's O at 1.68 Å; its class is unchecked against measurements", "r²SCAN+rVV10": -0.75, "rev-vdW-DF2": -0.38, "RPBE-D3": -0.35, "HSE06-D3": -1.0, "ωB97M-V": -0.8}], "agreement": {"margin": 0.05, "all methods": {"on_each_member's_sign": {"agree": 4, "disagree": 0}, "on_each_pair's_order": {"agree": 2, "disagree": 3, "too_close_to_tell": 1}}, "rev-vdW-DF2 against r²SCAN+rVV10": {"on_each_member's_sign": {"agree": 4, "disagree": 0}, "on_each_pair's_order": {"agree": 4, "disagree": 1, "too_close_to_tell": 1}, "mean_difference": 0.318, "mean_absolute_difference_as_percent_of_the_mean_size": 34.9, "mean_absolute_difference_in_changes_between_members_as_percent_of_their_mean_size": 109.6}, "RPBE-D3 against r²SCAN+rVV10": {"on_each_member's_sign": {"agree": 4, "disagree": 0}, "on_each_pair's_order": {"agree": 4, "disagree": 1, "too_close_to_tell": 1}, "mean_difference": 0.333, "mean_absolute_difference_as_percent_of_the_mean_size": 37.6, "mean_absolute_difference_in_changes_between_members_as_percent_of_their_mean_size": 169.1}, "HSE06-D3 against r²SCAN+rVV10": {"on_each_member's_sign": {"agree": 4, "disagree": 0}, "on_each_pair's_order": {"agree": 3, "disagree": 1, "too_close_to_tell": 2}, "mean_difference": -0.085, "mean_absolute_difference_as_percent_of_the_mean_size": 9.3, "mean_absolute_difference_in_changes_between_members_as_percent_of_their_mean_size": 76.6}, "ωB97M-V against r²SCAN+rVV10": {"on_each_member's_sign": {"agree": 4, "disagree": 0}, "on_each_pair's_order": {"agree": 4, "disagree": 0, "too_close_to_tell": 2}, "mean_difference": 0.01, "mean_absolute_difference_as_percent_of_the_mean_size": 3.8, "mean_absolute_difference_in_changes_between_members_as_percent_of_their_mean_size": 42.6}}}]}